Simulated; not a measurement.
{"property": "how strain changes a point defect's energies", "host": "diamond", "formula": "C", "defect": "Be on a site of C", "symbol": "Be_C", "method": "Plane-wave PAW DFT, in a supercell of 256 sites with one k-point away from Γ, Gaussian smearing of 0.01 eV and no symmetry, at 0 K and without vibrations, dispersion or spin–orbit coupling. Each charge starts from its own lowest site, structure and spin, which a search of many sites, rebonded shapes and random moves had found in r²SCAN and HSE06, without strain and with an older build. Other low shapes or spins were tried again here, and any that came lower was taken. HSE06 relaxed the atoms to 0.005 eV/Å without strain, and to 0.01 at each strain of the series. DD-r²SCAN and r²SCAN each moved the atoms again, without strain. Each method has its own lattice and elastic constants, and its cutoff's middle is 390 eV in HSE06, 450 eV in DD-r²SCAN and 450 eV in r²SCAN. DD-r²SCAN is a dielectric-dependent global hybrid on r²SCAN, whose 17.3% of exact exchange is the inverse of r²SCAN's optical permittivity. G₀W₀ gives only the slope of the host's gap, on r²SCAN's orbitals and lattice and among 6×6×6 k-points. Each relaxed cell was searched for lower electronic states, with an open shell's net spin held. A strained one starts from the unstrained structure and magnetic order, so another form may come lower under strain. Dipoles come from the stress less the perfect supercell's, averaged over the defect's own symmetry. Charged formation energies have Kumagai and Oba's correction, with r²SCAN's static permittivity and its slope in the strain. Their dipoles take the band edge's own slope, in place of the program's estimated offset.", "known_error": "Against measurements, and as a share of their mean size, HSE06 missed the volumes of 12 dopants in Si, Ge, GaAs and diamond by 20% on average, the pressure shifts of 16 levels in Si, Ge, GaAs and InP by 19%, and the traceless dipoles of 6 defects in Si and diamond by 26%, with every clear sign right. Most of those levels' shifts are largely the band's own. No other host was checked, and so no oxide or nitride.", "definitions": "Strain and stress are positive in tension. The conventional cell's a lies along x and its b in the plane of x and y, and tensors are listed as xx, yy, zz, yz, xz and xy. The elastic dipole is minus the formation energy's slope in the strain, with the atoms' chemical potentials fixed. The relaxation volume is that energy's slope in the pressure, where 1 Å³ is 6.24 meV/GPa. It's the crystal's change of volume at a fixed number of sites. An atom's listed neighbours are only its nearest, and may leave out bonds that are over about a tenth longer. A charged defect's values depend on where its electrons go, and have the Fermi level tied to the valence band's top unless they name the conduction band. Where a strain splits either edge, dipoles and slopes take its mean, while the series takes the highest valence state and the lowest conduction one. Under biaxial strain the crystal is a film on the named plane with a free face, and under uniaxial stress a bar along the named direction with free sides, both by linear elasticity. Planes or directions that are alike in HSE06 are listed apart where another method tells them apart. They may be alike only by chance. Otherwise that method's state has less symmetry, or a slight distortion was averaged away in HSE06, and then which of them is singled out is arbitrary. Slopes are for the printed orientation under each equivalent plane or direction. The series takes at each sign the one that lowers the energy most, as if the defect could turn. Each charge is oriented and turned by itself, so the difference of two charges' printed slopes needn't be a level's.", "notes": ["At the charge 0: Another spin lay close in the search, so the spin is uncertain.", "By the search it can also take the charge +1, at which it wasn't strained.", "In r²SCAN the dipole of the charge 0 has other axes than in HSE06, so that state has turned or taken another distortion.", "At a biaxial strain of +1% in HSE06, the charge 0 may have changed its form, as its energy is 22 meV lower than the stresses account for."], "host_crystal": {"space_group": "Fd-3m", "a_b_c_Å": {"HSE06": [3.545, 3.545, 3.545], "DD-r²SCAN": [3.546, 3.546, 3.546], "r²SCAN": [3.56, 3.56, 3.56]}, "volume_per_atom_Å3": {"HSE06": 5.57, "DD-r²SCAN": 5.57, "r²SCAN": 5.64}, "bulk_modulus_GPa": {"HSE06": 471, "DD-r²SCAN": 471, "r²SCAN": 451}, "elastic_constants_in_HSE06_GPa": {"C11": 1138, "C12": 137, "C44": 609}, "band_gap_eV": {"HSE06": 5.33, "DD-r²SCAN": 5.62, "r²SCAN": 4.36}, "gap_under_pressure_meV_per_GPa": {"HSE06": 5.3, "DD-r²SCAN": 5.4, "r²SCAN": 5.1, "G₀W₀": 6.2}, "dipole_to_add_per_unit_charge_for_the_conduction_band_in_HSE06_eV": [2.5, 2.5, 2.5, 0.0, 0.0, 0.0]}, "states": [{"charge": 0, "net_spin_μB": 2, "structure_in_HSE06": {"point_group_within_0.04_Å": "3m", "in_words": "One Be has 4 C at 1.58 to 1.71 Å, and lies on a site of C, which in the perfect crystal has 4 neighbours at a mean 1.53 Å. The largest moments, in μB, are 0.29 on C, 0.29 on C, 0.29 on C and 0.16 on Be.", "nearest_atoms_Å": ["Be 0.00 0.00 0.00", "C 0.92 0.91 -0.91", "C 0.91 -1.03 1.03", "C -1.03 0.91 1.03", "C -1.03 -1.03 -0.91"]}, "Bader_charges_and_volumes_in_HSE06": "Be +1.60 e and 1.5 Å³", "elastic_dipole_eV": {"HSE06": [12.5, 12.5, 12.5, -3.0, -3.0, 3.0], "DD-r²SCAN": [12.7, 12.7, 12.7, -3.1, -3.1, 3.1], "r²SCAN": [13.9, 8.4, 13.9, 0.0, -3.5, 0.0]}, "relaxation_volume_Å3": {"HSE06": 4.3, "DD-r²SCAN": 4.3, "r²SCAN": 4.3}, "slopes_of_the_formation_energy": {"meV_per_%_of_biaxial_strain": {"(0 0 1), (1 0 0)": {"HSE06": -220, "DD-r²SCAN": -225, "r²SCAN": -193}, "(0 1 0)": {"HSE06": -220, "DD-r²SCAN": -225, "r²SCAN": -259}}, "meV_per_%_of_strain_under_uniaxial_stress": {"[1 1 0], [0 1 -1]": {"HSE06": -139, "DD-r²SCAN": -142, "r²SCAN": -95}, "[1 -1 0], [0 1 1], [1 0 1]": {"HSE06": -78, "DD-r²SCAN": -81, "r²SCAN": -94}, "[1 0 -1]": {"HSE06": -139, "DD-r²SCAN": -142, "r²SCAN": -163}}}}, {"charge": -1, "net_spin_μB": 1, "structure_in_HSE06": {"point_group_within_0.04_Å": "3m", "in_words": "One Be has 3 C at 1.62 Å and 1 C at 1.79 Å, and lies on a site of C, which in the perfect crystal has 4 neighbours at a mean 1.53 Å. The largest moments, in μB, are 0.37 on C.", "nearest_atoms_Å": ["Be 0.00 0.00 0.00", "C 1.03 -0.88 -0.88", "C -0.88 1.03 -0.88", "C -0.88 -0.88 1.03", "C 1.03 1.03 1.03"]}, "Bader_charges_and_volumes_in_HSE06": "Be +1.60 e and 1.4 Å³", "elastic_dipole_eV": {"HSE06": [12.0, 12.0, 12.0, -2.6, -2.6, -2.6], "DD-r²SCAN": [12.2, 12.2, 12.2, -2.6, -2.6, -2.6], "r²SCAN": [11.6, 11.6, 11.6, -2.5, -2.5, -2.5]}, "relaxation_volume_Å3": {"HSE06": 4.1, "DD-r²SCAN": 4.2, "r²SCAN": 4.1}, "relaxation_volume_with_the_Fermi_level_at_the_conduction_band_Å3": {"HSE06": 3.2, "DD-r²SCAN": 3.3, "r²SCAN": 3.3}, "slopes_of_the_formation_energy": {"meV_per_%_of_biaxial_strain": {"(0 0 1), (0 1 0), (1 0 0)": {"HSE06": -212, "DD-r²SCAN": -217, "r²SCAN": -207}}, "meV_per_%_of_strain_under_uniaxial_stress": {"[1 1 0], [0 1 1], [1 0 1]": {"HSE06": -78, "DD-r²SCAN": -81, "r²SCAN": -77}, "[1 -1 0], [1 0 -1], [0 1 -1]": {"HSE06": -131, "DD-r²SCAN": -133, "r²SCAN": -127}}}}, {"charge": -2, "net_spin_μB": 0, "structure_in_HSE06": {"point_group_within_0.04_Å": "-43m", "in_words": "One Be has 4 C at 1.64 Å, and lies on a site of C, which in the perfect crystal has 4 neighbours at a mean 1.53 Å.", "nearest_atoms_Å": ["Be 0.00 0.00 0.00", "C 0.95 -0.95 -0.95", "C -0.95 0.95 -0.95", "C -0.95 -0.95 0.95", "C 0.95 0.95 0.95"]}, "Bader_charges_and_volumes_in_HSE06": "Be +1.60 e and 1.3 Å³", "elastic_dipole_eV": {"HSE06": [11.8, 11.8, 11.8, 0.0, 0.0, 0.0], "DD-r²SCAN": [11.9, 11.9, 11.9, 0.0, 0.0, 0.0], "r²SCAN": [11.5, 11.5, 11.5, 0.0, 0.0, 0.0]}, "relaxation_volume_Å3": {"HSE06": 4.0, "DD-r²SCAN": 4.1, "r²SCAN": 4.1}, "relaxation_volume_with_the_Fermi_level_at_the_conduction_band_Å3": {"HSE06": 2.3, "DD-r²SCAN": 2.3, "r²SCAN": 2.4}, "slopes_of_the_formation_energy": {"meV_per_%_of_biaxial_strain": {"(0 0 1), (0 1 0), (1 0 0)": {"HSE06": -208, "DD-r²SCAN": -212, "r²SCAN": -204}}, "meV_per_%_of_strain_under_uniaxial_stress": {"[1 1 0], [1 -1 0], [1 0 -1], [0 1 1], [1 0 1], [0 1 -1]": {"HSE06": -103, "DD-r²SCAN": -105, "r²SCAN": -101}}}}], "levels": [{"transition": "(0/-1)", "above_the_valence_band_eV": {"HSE06": 1.06, "DD-r²SCAN": 1.17, "r²SCAN": 0.72}, "growth_of_its_distance_from_the_valence_band_meV_per_GPa": {"HSE06": -1, "DD-r²SCAN": -1, "r²SCAN": -1}, "growth_of_its_distance_from_the_conduction_band_meV_per_GPa": {"HSE06": 6, "DD-r²SCAN": 6, "r²SCAN": 6}}, {"transition": "(-1/-2)", "above_the_valence_band_eV": {"HSE06": 2.26, "DD-r²SCAN": 2.39, "r²SCAN": 1.84}, "growth_of_its_distance_from_the_valence_band_meV_per_GPa": {"HSE06": 0, "DD-r²SCAN": -1, "r²SCAN": 0}, "growth_of_its_distance_from_the_conduction_band_meV_per_GPa": {"HSE06": 6, "DD-r²SCAN": 6, "r²SCAN": 5}}], "agreement_of_the_methods": "Each of the defect's volumes and slopes has 3 methods. Of the 17 that aren't close to zero, they agree on every sign, and their range is a median 5% of the largest size.", "series_in_HSE06": {"hydrostatic_pressure": {"volume_change_%": [-1.5, 0.0, 1.5], "pressure_GPa": [7.27, 0.0, -6.85], "band_gap_eV": [5.365, 5.327, 5.29], "charge_0": {"change_in_formation_energy_meV": [187, 0, -188], "mean_distance_from_Be_to_its_4_nearest_C_Å": [1.669, 1.68, 1.69]}, "charge_-1": {"change_in_formation_energy_meV": [180, 0, -181], "mean_distance_from_Be_to_its_4_nearest_C_Å": [1.652, 1.662, 1.673]}, "charge_-2": {"change_in_formation_energy_meV": [178, 0, -179], "mean_distance_from_Be_to_its_4_nearest_C_Å": [1.632, 1.641, 1.651]}, "(0/-1)_above_the_valence_band_eV": [1.049, 1.056, 1.062], "(-1/-2)_above_the_valence_band_eV": [2.256, 2.259, 2.261]}, "biaxial_strain_on_(0 0 1)_unless_another_is_named": {"strain_%": [-2.0, -1.0, 0.0, 1.0, 2.0], "stress_GPa": [-26.75, -12.89, 0.0, 11.97, 23.08], "volume_change_per_unit_strain": 1.76, "band_gap_eV": [5.068, 5.2, 5.327, 4.951, 4.59], "rise_of_the_valence_top_beyond_its_mean_slope_meV": [146, 69, 0, 130, 254], "what_spin–orbit_coupling_would_add_to_that_rise_meV": [0, 0, 0, -5, -5], "charge_0": {"change_in_formation_energy_meV": [271, 176, 0, -270, -551], "mean_distance_from_Be_to_its_4_nearest_C_Å": [1.649, 1.666, 1.68, 1.692, 1.705]}, "charge_-1": {"change_in_formation_energy_meV": [192, 123, 0, -358, -736], "mean_distance_from_Be_to_its_4_nearest_C_Å": [1.635, 1.65, 1.662, 1.674, 1.684]}, "charge_-2": {"change_in_formation_energy_meV": [117, 68, 0, -471, -936], "mean_distance_from_Be_to_its_4_nearest_C_Å": [1.62, 1.63, 1.641, 1.652, 1.664]}, "(0/-1)_above_the_valence_band_eV": [0.976, 1.003, 1.056, 0.968, 0.871], "(-1/-2)_above_the_valence_band_eV": [2.184, 2.203, 2.259, 2.146, 2.059]}, "uniaxial_stress_along_[1 1 0]_unless_another_is_named": {"strain_%": [-1.0, 0.0, 1.0], "stress_GPa": [-12.67, 0.0, 11.93], "volume_change_per_unit_strain": 0.87, "band_gap_eV": [5.246, 5.327, 5.129], "rise_of_the_valence_top_beyond_its_mean_slope_meV": [52, 0, 63], "what_spin–orbit_coupling_would_add_to_that_rise_meV": [-4, 0, -4], "charge_0": {"direction": ["[1 -1 0]", null, "[1 1 0]"], "change_in_formation_energy_meV": [68, 0, -167], "mean_distance_from_Be_to_its_4_nearest_C_Å": [1.674, 1.68, 1.686]}, "charge_-1": {"direction": ["[1 1 0]", null, "[1 -1 0]"], "change_in_formation_energy_meV": [10, 0, -195], "mean_distance_from_Be_to_its_4_nearest_C_Å": [1.656, 1.662, 1.668]}, "charge_-2": {"change_in_formation_energy_meV": [-3, 0, -230], "mean_distance_from_Be_to_its_4_nearest_C_Å": [1.636, 1.641, 1.647]}, "(0/-1)_above_the_valence_band_eV": [0.997, 1.056, 1.028], "(-1/-2)_above_the_valence_band_eV": [2.246, 2.259, 2.223]}}, "run_times": ["r²SCAN relaxation and search for lower states of the perfect supercell, in the DFT code (256 atoms): 114 s on 8 vCPUs (AMD EPYC).", "r²SCAN relaxation, in the DFT code, 2 runs (256 atoms): 126 to 156 s each on 8 vCPUs (Intel Xeon).", "HSE06 relaxation and search for lower states of the perfect supercell, in the DFT code (256 atoms): 571 s on 8 vCPUs (AMD EPYC).", "HSE06 relaxation, in the DFT code, 2 runs (256 atoms): 15 to 28 s each on one H100.", "HSE06 relaxation and search for lower states, in the DFT code, 4 runs (256 atoms): 25 to 32 s each on one H100.", "HSE06 relaxations and searches for lower states under strain of the perfect supercell, in the DFT code, 2 runs (256 atoms): 35 to 40 s each on one H200.", "HSE06 relaxations and searches for lower states under strain of the perfect supercell, in the DFT code, 2 runs (256 atoms): 37 to 60 s each on one H100.", "HSE06 relaxations and searches for lower states under strain, in the DFT code, 3 runs (256 atoms): 142 to 177 s each on one H100.", "DD-r²SCAN relaxation and search for lower states of the perfect supercell, in the DFT code (256 atoms): 37 s on one H200.", "DD-r²SCAN relaxation and search for lower states, in the DFT code, 3 runs (256 atoms): 31 to 50 s each on one H100.", "r²SCAN relaxation and search for lower states, in the DFT code, 3 runs (256 atoms): 110 to 632 s each on 8 vCPUs (AMD EPYC 9755, Intel Xeon)."]}